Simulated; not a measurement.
{"material": "C2/m CuAl(001) on P4mm BaTiO₃(100)", "family": "metals on semiconductors and insulators", "design": {"substrate": "BaTiO3", "film": "CuAl", "fit": 1}, "method": "One abrupt interface between two stoichiometric slabs in vacuum, at 0 K, with the film strained to the substrate. Indices are on the axes of each space group's standard setting. Each crystal was relaxed beforehand in r²SCAN+rVV10 in VASP. The learned potential PET-MAD ranked its faces and endings, and with D3 chose the arrangement, and but for magnetic metals and some other magnets set the film's thinning and inner displacements and each slab's far face, which DFT holds as they are. r²SCAN+rVV10 in our DFT code (PAW, 480 eV, dipole correction) relaxed up to 6 Å on each side of the interface, and the same atoms of each slab alone, for up to three pairs of endings. The values are those of the pair with the highest work of separation less the cost of its two cuts, which is the potential's less what the bare slabs gain in DFT. Band edges are those of the unstrained bulk crystals in HSE06, plus any spin–orbit shift from r²SCAN in VASP, lined up by the atoms' potentials in each slab's middle, and followed to the interface along any field there.", "check_against_measurements": {"summary": "The barriers were compared with published measurements on 249 pairs, whatever face was measured and with a pair's two barriers related by its measured gap, and were 0.45 eV off for electrons and 0.53 for holes (root mean square), with the largest misses on wide gaps. Their differences between two substrates under one metal beat predicting none, though for electrons only narrowly without the gaps of over 5 eV, but those between two metals on one substrate didn't: they were 0.44 eV off against 0.38, though 70% of those measured at 0.2 eV or more had the right sign. The works were compared with those of 62 pairs, mostly from liquid drops on ceramics or glass and then raised by 28% (the median by which the solid metals' calculated surface energies exceed their liquids' measured surface tensions), and were 0.76 J/m² too high on average, most of all on nitrides, SiC and diamond, and their differences were worse than predicting none (1.04 against 0.54 J/m²). The dipole is unchecked. Where two metals' barriers were calculated to differ by 0.65 eV or more, the measured difference was typically a third of that, so a ranking of metals is the calculation's, and may not hold in real contacts. The 25 electron barriers that were calculated at 0.6 eV or less, with 1.5 eV or more for holes, were 0.5 eV too low on average. About a fifth of the library was added after this comparison: most of its magnets, ordered alloys and semimetals, every crystal of over 24 atoms, and those with Pr, Nd or a noble gas. Eleven electron barriers with those metals, seven of them Cr's, were then 0.77 eV off, or 0.43 without Cr on BN, which was 2.2 eV too low. Three more were stopped unfinished.", "properties": {"electron barrier": {"bar": "missed, with an error in a change of substrate of 0.63 eV, against a bar of 0.40 and 1.31 for predicting no change", "least_change_taken_as_resolved": "0.65 eV"}, "hole barrier": {"bar": "missed, with an error in a change of substrate of 0.80 eV, against a bar of 0.40 and 1.71 for predicting no change", "least_change_taken_as_resolved": "0.8 eV"}}, "failed": {"a barrier's change between two metals on one substrate": "an error of 0.44 eV, against a bar of 0.40 and 0.38 for predicting no change", "work of separation": "an error in a change of 1.04 J/m², against a bar of 0.45 and 0.54 for predicting no change"}}, "known_limit": "Against measurements of liquid metals on crystals with a gap, this method's works of separation did worse than predicting no change. They are those of ideal, clean faces, and can be many times the measured ones, above all on diamond, SiC and nitrides.", "warnings": ["Nothing tests how far the two crystals would react in time, or whether this interface could be grown. Other faces, endings or oxygen contents can give very different values."], "caution": "Some of these results are doubtful; see the notes after them.", "substrate": {"formula": "BaTiO3", "space_group": "P4mm", "lattice_lengths_A": [3.976, 3.976, 4.038], "face": "(100)", "cells_in_the_ending": 1, "outer_planes_before_relaxing": "TiO₂, BaO at 2.0 Å", "on_the_relaxed_bare_face": "each element's outermost atom lies at a depth of 0.0 Å for O, 0.1 Å for Ti and 1.9 Å for Ba", "hse06_gap_eV": 3.28, "r2scan_rvv10_gap_without_spin_orbit_coupling_eV": 2.21, "spin_orbit_coupling_included": true, "bare_ionisation_energy_eV": 7.45, "bare_electron_affinity_eV": 4.17}, "film": {"formula": "CuAl", "space_group": "C2/m", "lattice_lengths_A": [11.932, 4.062, 6.834], "face": "(001)", "cells_in_the_ending": 1, "outer_planes_before_relaxing": "CuAl₂, Cu₂ at 1.3 Å, Al₂ at 2.7 Å", "on_the_relaxed_bare_face": "each element's outermost atom lies at a depth of 0.0 Å for Al and 0.0 Å for Cu", "note": "The lattice lengths are the unstrained crystal's, and the bare levels the strained film's.", "bare_work_function_eV": 4.0}, "fit": "2 cells of CuAl(001) on 3 of BaTiO₃(100), with [010] along [001], in 48.2 Å² and 135 atoms; the film is strained by +0.0% and −0.6% in the plane and +0.3% along its normal", "values": {"electron_barrier_eV": 0.14, "hole_barrier_eV": 3.15, "work_of_separation_J_per_m2": 2.32, "shortest_distance_across_A": 1.85, "interface_dipole_eV": -0.31}, "standard_errors": {"electron_barrier_eV": 0.2, "hole_barrier_eV": 0.2, "interface_dipole_eV": 0.2}, "definitions": {"electron_barrier_eV": "The substrate's conduction edge less the Fermi level.", "hole_barrier_eV": "The Fermi level less the substrate's valence edge.", "work_of_separation_J_per_m2": "The energy to part the interface into two relaxed slabs, with the film still strained.", "shortest_distance_across_A": "The shortest distance between an atom of the substrate and one of the film.", "interface_dipole_eV": "How far joining raises the film's levels against the substrate's, from where a common vacuum level puts them.", "standard_errors": "Rough allowances for tied endings, a field in a slab, charge in r²SCAN's bands or a semimetal's gap on the k-mesh. They aren't statistical, and leave out the method's own error."}, "search": ["the learned potential PET-MAD, with D3's dispersion, relaxed 96 placings of 6 pairs of endings, and has a work of separation of 2.52 J/m² for this one", "BaTiO₃ ends, before relaxing and in one cell of its face, in TiO₂, BaO at 2.0 Å", "CuAl ends, before relaxing and in one cell of its face, in CuAl₂, Cu₂ at 1.3 Å, Al₂ at 2.7 Å"], "other_endings": ["in the same DFT with CuAl ending in Cu₂, Al₂ at 1.4 Å, Al at 1.7 Å, Cu₂ at 3.0 Å, which ranks 0.49 J/m² behind: electron barrier 0.30 eV, hole barrier 2.99 eV, dipole +0.02 eV and work of separation 1.82 J/m², with a bare work function of 4.48 eV for CuAl and Cu–O nearest across (its joined cell's furthest atom, of Al, moved 0.16 Å; less sure, for charge in r²SCAN's own bands)", "in the same DFT with CuAl ending in Cu₂, CuAl₂ at 1.3 Å, Cu₂ at 2.7 Å, which ranks 0.77 J/m² behind: electron barrier 0.21 eV, hole barrier 3.08 eV, dipole +0.40 eV and work of separation 1.66 J/m², with a bare work function of 4.78 eV for CuAl and Cu–O nearest across (its joined cell's furthest atom, of Ti, moved 0.18 Å; less sure, for charge in r²SCAN's own bands)"], "bonding": "shortest distance across 1.85 Å (Al–O, the film's atom first); contacts within 1.17 times their covalent radii and 0.7 Å of both atoms' shortest: Al–O 8.3 per nm² at 1.85–1.86 Å, Cu–O 4.2 per nm² at 2.08–2.09 Å, Cu–Ti 4.2 per nm² at 3.20–3.26 Å", "structure": {"cell_A": [[0.0, 4.038, 0.0], [-11.928, 0.0, 0.0], [0.0, 0.0, 50.4]], "symbols": "Ba O Ti O O Ba O Ti O O Ba O Ti O O Ba O Ti O O Ba O Ti O O Ba O Ti O O Ba O Ti O O Ba O Ti O O Ba O Ti O O Ba O Ti O O Ba O Ti O O Ba O Ti O O Ba O Ti O O Ba O Ti O O Ba O Ti O O Cu Cu Al Al Al Cu Cu Al Cu Al Cu Cu Al Al Al Cu Cu Al Cu Al Cu Cu Al Al Al Cu Cu Al Cu Al Cu Cu Al Al Al Cu Cu Al Cu Al Cu Cu Al Al Al Cu Cu Al Cu Al Cu Cu Al Al Al Cu Cu Al Cu Al", "substrate_atoms": 75, "positions_from_the_learned_potential_A": [[-7.94, 0.02, 7.69], [-5.97, 1.97, 7.64], [-5.95, 2.07, 9.53], [-5.97, 3.97, 9.54], [-7.96, 1.98, 9.55], [-7.95, 0.01, 11.59], [-5.97, 1.97, 11.58], [-5.96, 2.09, 13.55], [-5.96, 3.95, 13.55], [-7.95, 1.97, 13.55], [-7.95, 0.01, 15.54], [-5.96, 1.97, 15.54], [-5.96, 2.09, 17.53], [-5.96, 3.95, 17.53], [-7.95, 1.97, 17.53], [-7.95, 0.01, 19.52], [-5.96, 1.97, 19.52], [-6.0, 2.08, 21.45], [-5.96, 3.95, 21.5], [-7.95, 1.97, 21.52], [-7.96, 4.03, 23.5], [-5.96, 1.96, 23.44], [-5.96, 2.09, 25.36], [-5.96, 3.97, 25.39], [-7.95, 1.98, 25.64], [-3.97, 0.02, 7.69], [-2.0, 1.97, 7.64], [-1.97, 2.07, 9.53], [-1.99, 3.97, 9.54], [-3.98, 1.98, 9.55], [-3.97, 0.01, 11.59], [-1.99, 1.97, 11.58], [-1.99, 2.09, 13.55], [-1.99, 3.95, 13.55], [-3.98, 1.97, 13.55], [-3.98, 0.01, 15.54], [-1.99, 1.97, 15.54], [-1.99, 2.09, 17.53], [-1.99, 3.95, 17.53], [-3.98, 1.97, 17.53], [-3.98, 0.01, 19.52], [-1.99, 1.97, 19.52], [-2.02, 2.07, 21.44], [-1.97, 3.95, 21.53], [-3.93, 1.97, 21.52], [-3.97, 4.04, 23.5], [-2.01, 1.98, 23.57], [-1.95, 1.99, 25.45], [-1.95, 4.0, 25.64], [-3.97, 1.98, 25.63], [-11.92, 0.02, 7.69], [-9.95, 1.97, 7.64], [-9.92, 2.07, 9.53], [-9.94, 3.97, 9.54], [-0.01, 1.98, 9.55], [-11.92, 0.01, 11.59], [-9.94, 1.97, 11.58], [-9.94, 2.09, 13.55], [-9.94, 3.95, 13.55], [0.0, 1.97, 13.55], [0.0, 0.01, 15.54], [-9.94, 1.97, 15.54], [-9.94, 2.09, 17.53], [-9.94, 3.95, 17.53], [0.0, 1.97, 17.53], [0.0, 0.01, 19.52], [-9.94, 1.97, 19.52], [-9.96, 2.07, 21.43], [-9.94, 3.95, 21.53], [-11.9, 1.97, 21.54], [-11.93, 4.01, 23.48], [-9.9, 1.98, 23.58], [-9.98, 1.99, 25.45], [-9.98, 4.0, 25.65], [-11.92, 1.99, 25.42], [-9.47, 1.98, 42.76], [-7.85, 4.0, 42.7], [-11.7, 1.98, 41.61], [-9.87, 4.0, 41.53], [-7.64, 1.98, 41.2], [-11.54, 4.0, 39.88], [-9.93, 1.98, 39.87], [-6.33, 4.0, 38.65], [-7.76, 1.98, 38.6], [-9.18, 3.99, 38.59], [-11.53, 4.0, 37.34], [-9.91, 1.97, 37.27], [-7.81, 1.99, 36.03], [-11.78, 1.98, 35.81], [-9.78, 3.98, 35.58], [-7.68, 4.01, 34.35], [-6.06, 1.97, 34.27], [-8.39, 1.98, 33.02], [-9.82, 4.0, 32.99], [-11.26, 1.98, 32.97], [-7.64, 4.0, 31.68], [-6.02, 1.98, 31.66], [-9.91, 4.0, 30.45], [-7.93, 1.98, 30.24], [-11.84, 1.97, 29.98], [-9.76, 1.98, 28.68], [-8.14, 3.99, 28.75], [-10.45, 4.0, 27.46], [-11.92, 1.98, 27.49], [-7.57, 1.96, 27.45], [-3.5, 4.0, 42.76], [-1.89, 1.98, 42.7], [-5.74, 4.0, 41.61], [-3.9, 1.98, 41.53], [-1.67, 4.0, 41.2], [-5.58, 1.98, 39.88], [-3.96, 4.0, 39.87], [-0.36, 1.98, 38.65], [-1.79, 4.0, 38.6], [-3.22, 1.97, 38.59], [-5.56, 1.98, 37.34], [-3.94, 3.99, 37.27], [-1.85, 4.01, 36.03], [-5.81, 4.0, 35.81], [-3.81, 1.96, 35.58], [-1.72, 1.99, 34.35], [-0.1, 3.99, 34.27], [-2.42, 4.0, 33.02], [-3.86, 1.98, 32.99], [-5.3, 4.0, 32.97], [-1.66, 1.98, 31.72], [-0.06, 4.0, 31.67], [-3.93, 1.97, 30.44], [-1.95, 4.0, 30.24], [-5.88, 3.99, 29.95], [-3.78, 3.99, 28.75], [-2.16, 1.98, 28.65], [-4.34, 1.96, 27.46], [-5.95, 4.01, 27.45], [-1.45, 4.0, 27.43]], "relaxed_positions_A": [[-7.94, 0.02, 7.69], [-5.97, 1.97, 7.64], [-5.95, 2.07, 9.53], [-5.97, 3.97, 9.54], [-7.96, 1.98, 9.55], [-7.95, 0.01, 11.59], [-5.97, 1.97, 11.58], [-5.96, 2.09, 13.55], [-5.96, 3.95, 13.55], [-7.95, 1.97, 13.55], [-7.95, 0.01, 15.54], [-5.96, 1.97, 15.54], [-5.96, 2.09, 17.53], [-5.96, 3.95, 17.53], [-7.95, 1.97, 17.53], [-7.95, 0.01, 19.52], [-5.96, 1.97, 19.52], [-5.96, 2.08, 21.46], [-5.96, 3.95, 21.51], [-7.96, 1.97, 21.52], [-7.96, 4.03, 23.49], [-5.97, 1.96, 23.46], [-5.95, 2.08, 25.34], [-5.96, 3.96, 25.38], [-7.95, 1.98, 25.64], [-3.97, 0.02, 7.69], [-2.0, 1.97, 7.64], [-1.97, 2.07, 9.53], [-1.99, 3.97, 9.54], [-3.98, 1.98, 9.55], [-3.97, 0.01, 11.59], [-1.99, 1.97, 11.58], [-1.99, 2.09, 13.55], [-1.99, 3.95, 13.55], [-3.98, 1.97, 13.55], [-3.98, 0.01, 15.54], [-1.99, 1.97, 15.54], [-1.99, 2.09, 17.53], [-1.99, 3.95, 17.53], [-3.98, 1.97, 17.53], [-3.98, 0.01, 19.52], [-1.99, 1.97, 19.52], [-1.99, 2.06, 21.47], [-1.98, 3.96, 21.53], [-3.97, 1.97, 21.52], [-3.95, 4.03, 23.5], [-2.03, 1.99, 23.56], [-1.93, 1.99, 25.46], [-1.93, 4.0, 25.63], [-3.99, 1.98, 25.64], [-11.92, 0.02, 7.69], [-9.95, 1.97, 7.64], [-9.92, 2.07, 9.53], [-9.94, 3.97, 9.54], [-0.01, 1.98, 9.55], [-11.92, 0.01, 11.59], [-9.94, 1.97, 11.58], [-9.94, 2.09, 13.55], [-9.94, 3.95, 13.55], [0.0, 1.97, 13.55], [0.0, 0.01, 15.54], [-9.94, 1.97, 15.54], [-9.94, 2.09, 17.53], [-9.94, 3.95, 17.53], [0.0, 1.97, 17.53], [0.0, 0.01, 19.52], [-9.94, 1.97, 19.52], [-9.94, 2.06, 21.46], [-9.94, 3.96, 21.53], [-11.92, 1.97, 21.54], [-11.93, 4.02, 23.47], [-9.9, 1.99, 23.57], [-9.98, 1.99, 25.45], [-9.99, 4.0, 25.66], [-11.93, 1.98, 25.42], [-9.48, 1.97, 42.83], [-7.86, 3.99, 42.77], [-11.72, 1.97, 41.69], [-9.88, 3.99, 41.61], [-7.65, 1.97, 41.27], [-11.56, 3.99, 39.95], [-9.94, 1.97, 39.94], [-6.34, 3.99, 38.72], [-7.77, 1.97, 38.67], [-9.2, 3.99, 38.66], [-11.54, 4.0, 37.41], [-9.92, 1.96, 37.34], [-7.83, 1.99, 36.1], [-11.79, 1.97, 35.88], [-9.79, 3.98, 35.65], [-7.7, 4.0, 34.42], [-6.07, 1.97, 34.34], [-8.4, 1.97, 33.09], [-9.84, 3.99, 33.06], [-11.28, 1.97, 33.04], [-7.65, 3.99, 31.74], [-6.01, 1.97, 31.71], [-9.91, 3.99, 30.48], [-7.92, 1.97, 30.28], [-11.85, 1.97, 30.05], [-9.77, 1.98, 28.71], [-8.14, 3.99, 28.77], [-10.41, 4.0, 27.47], [-11.92, 1.98, 27.51], [-7.6, 1.97, 27.45], [-3.52, 3.99, 42.83], [-1.9, 1.97, 42.77], [-5.75, 3.99, 41.69], [-3.91, 1.97, 41.61], [-1.69, 3.99, 41.27], [-5.59, 1.97, 39.95], [-3.98, 3.99, 39.94], [-0.38, 1.97, 38.72], [-1.8, 3.99, 38.67], [-3.23, 1.97, 38.66], [-5.58, 1.98, 37.41], [-3.95, 3.98, 37.34], [-1.86, 4.01, 36.1], [-5.83, 3.99, 35.88], [-3.82, 1.96, 35.65], [-1.73, 1.98, 34.42], [-0.11, 3.99, 34.34], [-2.44, 3.99, 33.09], [-3.87, 1.98, 33.06], [-5.31, 3.99, 33.04], [-1.68, 1.97, 31.8], [-0.05, 3.99, 31.71], [-3.92, 1.97, 30.48], [-1.95, 3.99, 30.27], [-5.88, 3.99, 29.99], [-3.79, 3.99, 28.79], [-2.16, 1.98, 28.65], [-4.32, 1.97, 27.47], [-5.96, 4.02, 27.46], [-1.51, 4.0, 27.44]], "largest_force_eV_per_A": 0.053}, "notes_on_the_results": {"warnings": ["The Fermi level has reached r²SCAN's own conduction band, whose carriers hold it back, so the barriers are less sure. The edges are read just behind the relaxed atoms."]}, "run_times": ["structure search with the learned potential PET-MAD and D3 (135 atoms): 430 s on 16 vCPUs (AMD EPYC).", "r²SCAN+rVV10 potentials and edges of a bulk crystal in our DFT code (5 atoms): 7 s on 16 vCPUs (Intel Xeon).", "HSE06 band edges of a bulk crystal in our DFT code (5 atoms): 14 s on 16 vCPUs (Intel Xeon).", "r²SCAN+rVV10 relaxation of a slab in our DFT code, 7 runs (60 to 135 atoms): 50 to 537 s each on 16 vCPUs (AMD EPYC, Intel Xeon).", "r²SCAN+rVV10 single point of a slab in our DFT code, 7 runs (60 to 135 atoms): 74 to 430 s each on 16 vCPUs (AMD EPYC, Intel Xeon)."]}